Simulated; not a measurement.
{"material": "I4/mmm XeF₂(110) on Pnma SrGd₂O₄(100)", "family": "junctions of semiconductors and insulators", "design": {"substrate": "SrGd2O4", "film": "XeF2", "fit": 1}, "method": "Our DFT code. r²SCAN+rVV10 with PAW at 480 eV and a dipole correction, on two stoichiometric slabs that meet at one interface, in vacuum. A metal's slab is about 12 Å thick, and another's about 18 to 22 Å, or less in the densest crystals. The learned potential PET-MAD, with D3, thins the strained film, relaxes each slab's far face, and searches the placings of a few stored endings. It moves a magnetic metal, and some other magnets, only as a whole, and those thin as a usual metal does. For up to three pairs of endings, DFT then relaxes up to 6 Å on each side of the interface, with the rest of the film rigid, and the same atoms of each slab alone. The values are those of the pair with the highest work of separation less the cost of its two cuts, which is the potential's less what the bare slabs gain in DFT. Band edges are the unstrained bulk crystals' in HSE06, plus spin–orbit shifts from r²SCAN in VASP where an element is as heavy as Cu (in a magnet, only with Se, Br, Te or I). They are lined up by the atoms' potentials in each slab's middle, and followed to the interface along any field there. Where a metal's carriers enter r²SCAN's own bands, they are read just behind the relaxed atoms. The crystals were relaxed once beforehand in VASP's r²SCAN+rVV10, and PET-MAD ranked their faces.", "check_against_measurements": {"summary": "The valence offsets were compared with published measurements on 103 pairs, whatever face was measured, and the conduction offsets on 40, many of them derived from measured gaps. They were 0.91 and 0.93 eV off (root mean square). Half of the valence offsets were within 0.38 eV, but 19 missed by over 1 eV, and the worst by 3.9 eV. Sorted afterwards, those with a face that is said to be made neutral by a partly filled plane, or with a warning of a field, did no better than predicting no change, and those with a gap of over 6 eV were about 1.2 eV off. The work and the dipole are unchecked. About a fifth of the library was added after this comparison: most of its magnets, ordered alloys and semimetals, every crystal of over 24 atoms, and those with Pr, Nd or a noble gas.", "properties": {"valence offset": {"bar": "missed, with a mean error in a change of 0.92 eV, against a bar of 0.35 and 1.76 for predicting no change", "least_change_taken_as_resolved": "0.95 eV"}, "conduction offset": {"bar": "missed, with a mean error in a change of 0.70 eV, against a bar of 0.35 and 1.42 for predicting no change", "least_change_taken_as_resolved": "0.95 eV"}}}, "known_limit": "Where our DFT code holds a lanthanide's 4f shell in the core, it uses pslibrary's PAW files with an added f projector. That projector was set by agreement with VASP, so a repeat in VASP isn't wholly independent. Our DFT code often warns that a k-mesh, which is shifted off Γ, lacks the crystal's symmetry. For 107 bulk crystals with that warning, the HSE06 gaps were within 0.1 eV of VASP's. Its effect on the slabs is untested.", "no_result": "In the learned potential PET-MAD the two crystals' atoms mix at once, so the search found no abrupt interface.", "run_times": ["HSE06 band edges of a bulk crystal in our DFT code (3 atoms): 7 s on 16 vCPUs (AMD EPYC).", "r²SCAN+rVV10 potentials and edges of a bulk crystal in our DFT code (3 atoms): 5 s on 16 vCPUs (AMD EPYC).", "HSE06 band edges of a bulk crystal in our DFT code (28 atoms): 85 s on 60 vCPUs (AMD EPYC).", "r²SCAN+rVV10 potentials and edges of a bulk crystal in our DFT code (28 atoms): 7 s on 16 vCPUs (AMD EPYC)."]}